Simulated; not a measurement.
{"material": "P4₂/nmc ZrO₂(100) on Ia-3 Tm₂O₃(110)", "family": "junctions of semiconductors and insulators", "design": {"substrate": "Tm2O3", "film": "ZrO2 P4_2/nmc", "fit": 1}, "method": "One abrupt interface between two stoichiometric slabs in vacuum, at 0 K, with the film strained to the substrate. Indices are on the axes of each space group's standard setting. Each crystal was relaxed beforehand in r²SCAN+rVV10 in VASP. The learned potential PET-MAD ranked its faces and endings, and with D3 chose the arrangement, and but for magnetic metals and some other magnets set the film's thinning and inner displacements and each slab's far face, which DFT holds as they are. r²SCAN+rVV10 in our DFT code (PAW, 480 eV, dipole correction) relaxed up to 6 Å on each side of the interface, and the same atoms of each slab alone, for up to three pairs of endings. The values are those of the pair with the highest work of separation less the cost of its two cuts, which is the potential's less what the bare slabs gain in DFT. Band edges are those of the unstrained bulk crystals in HSE06, plus any spin–orbit shift from r²SCAN in VASP, lined up by the atoms' potentials in each slab's middle, and followed to the interface along any field there.", "check_against_measurements": {"summary": "The valence offsets were compared with published measurements on 103 pairs, whatever face was measured, and the conduction offsets on 40, many of them derived from measured gaps. They were 0.91 and 0.93 eV off (root mean square). Half of the valence offsets were within 0.38 eV, but 19 missed by over 1 eV, and the worst by 3.9 eV. Sorted afterwards, those with a face that is said to be made neutral by a partly filled plane, or with a warning of a field, did no better than predicting no change, and those with a gap of over 6 eV were about 1.2 eV off. The work and the dipole are unchecked. About a fifth of the library was added after this comparison: most of its magnets, ordered alloys and semimetals, every crystal of over 24 atoms, and those with Pr, Nd or a noble gas.", "properties": {"valence offset": {"bar": "missed, with a mean error in a change of 0.92 eV, against a bar of 0.35 and 1.76 for predicting no change", "least_change_taken_as_resolved": "0.95 eV"}, "conduction offset": {"bar": "missed, with a mean error in a change of 0.70 eV, against a bar of 0.35 and 1.42 for predicting no change", "least_change_taken_as_resolved": "0.95 eV"}}}, "known_limit": "Where our DFT code holds a lanthanide's 4f shell in the core, it uses pslibrary's PAW files with an added f projector. That projector was set by agreement with VASP, so a repeat in VASP isn't wholly independent.", "warnings": ["The 4f electrons of Tm are held in the core, as for a trivalent atom, by pslibrary's PAW files with an added f projector that was set by agreement with VASP.", "Only those faces of Tm₂O₃ that have small cells were tried, so it may have one of lower energy.", "Nothing tests how far the two crystals would react in time, or whether this interface could be grown. Other faces, endings or oxygen contents can give very different values."], "substrate": {"formula": "Tm2O3", "space_group": "Ia-3", "lattice_lengths_A": [10.362, 10.362, 10.362], "face": "(110)", "cells_in_the_ending": 1, "outer_planes_before_relaxing": "TmO₃, Tm₃O₂ at 0.4 Å, O at 0.6 Å, Tm₃O₃ at 2.0 Å", "on_the_relaxed_bare_face": "each element's outermost atom lies at a depth of 0.0 Å for O and 0.2 Å for Tm", "hse06_gap_eV": 5.64, "r2scan_rvv10_gap_without_spin_orbit_coupling_eV": 4.57, "spin_orbit_coupling_included": true, "bare_ionisation_energy_eV": 6.23, "bare_electron_affinity_eV": 0.59}, "film": {"formula": "ZrO2", "space_group": "P4_2/nmc", "lattice_lengths_A": [3.596, 3.596, 5.201], "face": "(100)", "cells_in_the_ending": 1, "outer_planes_before_relaxing": "ZrO₂, ZrO₂ at 1.8 Å", "on_the_relaxed_bare_face": "each element's outermost atom lies at a depth of 0.0 Å for O and 0.3 Å for Zr", "note": "The lattice lengths are the unstrained crystal's, and the bare levels the strained film's.", "hse06_gap_eV": 5.69, "r2scan_rvv10_gap_without_spin_orbit_coupling_eV": 4.58, "spin_orbit_coupling_included": true, "bare_ionisation_energy_eV": 6.97, "bare_electron_affinity_eV": 1.28}, "fit": "4 cells of ZrO₂(100) on 1 of Tm₂O₃(110), with [021] along [1-1-1], in 75.9 Å² and 232 atoms; the film is strained by +1.9% and −0.4% in the plane and −0.8% along its normal", "values": {"valence_offset_eV": 0.14, "conduction_offset_eV": 0.19, "work_of_separation_J_per_m2": 3.29, "shortest_distance_across_A": 2.08, "interface_dipole_eV": 0.88, "alignment": "between types I and II, as the two valence edges are nearly level"}, "standard_errors": {"work_of_separation_J_per_m2": 0.02, "valence_offset_eV": 0.05, "conduction_offset_eV": 0.05, "interface_dipole_eV": 0.15, "shortest_distance_across_A": 0.01}, "definitions": {"valence_offset_eV": "The film's valence edge less the substrate's.", "conduction_offset_eV": "The film's conduction edge less the substrate's.", "work_of_separation_J_per_m2": "The energy to part the interface into two relaxed slabs, with the film still strained.", "shortest_distance_across_A": "The shortest distance between an atom of the substrate and one of the film.", "interface_dipole_eV": "How far joining raises the film's levels against the substrate's, from where a common vacuum level puts them.", "standard_errors": "Rough allowances for tied endings, a field in a slab, charge in r²SCAN's bands or a semimetal's gap on the k-mesh. They aren't statistical, and leave out the method's own error."}, "search": ["the learned potential PET-MAD, with D3's dispersion, relaxed 32 placings of 2 pairs of endings, and has a work of separation of 3.26 J/m² for this one", "Tm₂O₃ ends, before relaxing and in one cell of its face, in TmO₃, Tm₃O₂ at 0.4 Å, O at 0.6 Å, Tm₃O₃ at 2.0 Å", "ZrO₂ ends, before relaxing and in one cell of its face, in ZrO₂, ZrO₂ at 1.8 Å", "the potential has no spin, and was given Y in place of Tm"], "other_endings": ["in the same DFT with Tm₂O₃ ending in Tm₃O₃, TmO₃ at 0.4 Å, TmO₃ at 1.9 Å, Tm₃O₂ at 2.2 Å, which ranks 0.04 J/m² behind: valence offset +0.25 eV, conduction offset +0.30 eV, dipole +1.19 eV and work of separation 3.26 J/m², with a bare ionisation energy of 6.03 eV for Tm₂O₃ and Zr–O nearest across (its joined cell's furthest atom, of O, moved 0.35 Å)", "another pair of endings ties with the first, in this ranking or in the potential's alone, so its values could have come first"], "bonding": "shortest distance across 2.08 Å (Zr–O, the film's atom first); contacts within 1.17 times their covalent radii and 0.7 Å of both atoms' shortest: Zr–O 7.9 per nm² at 2.08–2.37 Å, O–Tm 10.5 per nm² at 2.13–2.29 Å", "structure": {"cell_A": [[8.974, 0.0, 0.0], [-2.991, 8.461, 0.0], [0.0, 0.0, 50.4]], "symbols": "Tm O O O Tm Tm O O O Tm O Tm O O Tm Tm O O Tm O Tm O O O Tm Tm O O O Tm O Tm O O Tm Tm O O Tm O Tm O O O Tm Tm O O O Tm O Tm O O Tm Tm O O Tm O Tm O O O Tm Tm O O O Tm O Tm O O Tm Tm O O Tm O Tm O O O Tm Tm O O O Tm O Tm O O Tm Tm O O Tm O Zr O O Zr O O Zr O O Zr O O Zr O O Zr O O Zr O O Zr O O Zr O O Zr O O Zr O O Zr O O Zr O O Zr O O Zr O O Zr O O Zr O O Zr O O Zr O O Zr O O Zr O O Zr O O Zr O O Zr O O Zr O O Zr O O Zr O O Zr O O Zr O O Zr O O Zr O O Zr O O Zr O O Zr O O Zr O O Zr O O Zr O O Zr O O Zr O O Zr O O Zr O O Zr O O Zr O O Zr O O", "substrate_atoms": 100, "positions_from_the_learned_potential_A": [[1.67, 5.01, 6.8], [5.29, 7.8, 6.77], [5.02, 0.74, 6.8], [3.84, 5.03, 6.83], [4.26, 2.84, 7.01], [-1.7, 7.14, 7.05], [6.35, 3.21, 7.19], [1.95, 2.96, 7.11], [-0.47, 5.39, 6.98], [7.17, 1.15, 7.22], [-0.75, 8.38, 8.48], [4.29, 6.43, 8.43], [1.96, 6.21, 8.58], [-0.49, 2.21, 8.75], [-1.48, 4.2, 8.72], [1.47, 8.44, 8.78], [6.47, 6.22, 8.85], [3.96, 2.17, 9.08], [1.65, 2.0, 9.08], [6.67, 0.06, 9.11], [-1.32, 7.25, 10.49], [6.46, 3.18, 10.55], [4.01, 5.51, 10.52], [-0.47, 5.14, 10.62], [1.7, 5.58, 10.73], [7.64, 1.32, 10.71], [2.01, 3.4, 10.81], [0.83, 7.7, 10.87], [0.83, 0.79, 10.89], [4.3, 3.31, 10.95], [3.83, 8.46, 12.3], [7.28, 4.37, 12.38], [-2.28, 6.58, 12.39], [3.7, 1.79, 12.54], [4.49, 6.35, 12.62], [1.5, 2.12, 12.62], [-0.71, 2.44, 12.71], [2.28, 6.11, 12.86], [1.69, 8.32, 12.86], [5.14, 4.24, 12.94], [7.68, 0.92, 14.21], [2.15, 3.45, 14.29], [-0.84, 5.01, 14.3], [0.98, 0.83, 14.37], [-1.69, 7.12, 14.45], [4.29, 2.89, 14.45], [0.46, 7.55, 14.53], [5.0, 7.22, 14.61], [5.53, 1.06, 14.62], [1.3, 5.43, 14.7], [5.27, 4.14, 15.96], [1.3, 2.26, 16.04], [7.99, 2.07, 16.05], [2.53, 6.49, 16.2], [4.49, -0.0, 16.29], [-1.5, 4.23, 16.29], [3.45, 1.97, 16.37], [-2.01, 6.39, 16.52], [4.68, 6.21, 16.53], [0.71, 4.32, 16.61], [4.68, 3.03, 17.88], [0.46, 7.4, 17.95], [0.98, 1.24, 17.96], [5.53, 0.91, 18.04], [7.68, 1.34, 18.12], [1.69, 5.57, 18.12], [5.0, 7.63, 18.2], [6.82, 3.45, 18.27], [3.83, 5.01, 18.28], [-1.69, 7.54, 18.36], [0.84, 4.26, 19.72], [4.3, 0.15, 19.8], [3.72, 2.38, 19.79], [6.7, 6.04, 19.95], [1.48, 2.13, 20.0], [4.49, 6.33, 20.06], [2.29, 6.66, 20.12], [8.23, 1.84, 20.25], [-1.32, 4.09, 20.26], [2.16, 0.01, 20.36], [1.69, 5.2, 21.71], [5.16, 7.62, 21.8], [5.03, 0.73, 21.84], [3.95, 5.1, 21.89], [4.26, 2.91, 21.9], [-1.67, 7.14, 21.92], [6.44, 3.3, 21.98], [1.93, 2.98, 22.05], [-0.47, 5.27, 22.07], [7.23, 1.14, 22.12], [-0.79, 8.34, 23.63], [4.31, 6.46, 23.74], [1.95, 6.19, 23.81], [-0.57, 2.11, 23.8], [-1.46, 4.16, 23.78], [4.46, 0.03, 24.03], [6.54, 6.17, 23.89], [3.92, 2.33, 24.02], [1.6, 1.98, 24.02], [6.68, 0.11, 24.01], [1.77, 5.7, 43.31], [0.92, 7.67, 43.63], [-0.49, 5.68, 43.59], [4.74, 0.37, 42.05], [2.56, 6.81, 41.8], [1.04, 4.66, 41.77], [1.55, 5.4, 39.86], [0.59, 7.21, 39.86], [-0.89, 5.11, 40.01], [4.51, 0.05, 38.19], [2.42, 6.63, 38.19], [0.92, 4.5, 38.19], [1.53, 5.36, 36.41], [0.62, 7.24, 36.41], [-0.86, 5.14, 36.41], [4.51, 0.05, 34.62], [2.42, 6.63, 34.62], [0.92, 4.5, 34.62], [1.53, 5.36, 32.84], [0.62, 7.24, 32.84], [-0.86, 5.14, 32.84], [4.51, 0.05, 31.06], [2.42, 6.63, 31.06], [0.92, 4.5, 31.06], [1.56, 5.33, 29.33], [0.67, 7.19, 29.29], [-0.98, 5.17, 29.27], [4.45, 0.03, 27.54], [2.47, 6.57, 27.35], [0.84, 4.55, 27.6], [1.58, 5.43, 25.82], [0.53, 7.4, 25.85], [-0.54, 5.1, 25.55], [4.76, 3.59, 43.31], [3.91, 5.55, 43.63], [2.51, 3.56, 43.59], [4.74, 6.72, 42.05], [5.55, 4.69, 41.8], [4.03, 2.54, 41.77], [4.54, 3.29, 39.86], [3.58, 5.09, 39.86], [2.11, 2.99, 40.01], [4.51, 6.4, 38.19], [5.41, 4.51, 38.19], [3.91, 2.39, 38.19], [4.52, 3.24, 36.41], [3.61, 5.13, 36.41], [2.13, 3.02, 36.41], [4.51, 6.4, 34.62], [5.41, 4.51, 34.62], [3.91, 2.39, 34.62], [4.52, 3.24, 32.84], [3.61, 5.13, 32.84], [2.13, 3.02, 32.84], [4.51, 6.4, 31.06], [5.41, 4.51, 31.06], [3.91, 2.39, 31.06], [4.54, 3.27, 29.3], [3.61, 5.14, 29.28], [2.08, 3.04, 29.31], [4.6, 6.42, 27.43], [5.45, 4.5, 27.52], [3.77, 2.47, 27.52], [4.5, 3.19, 25.82], [3.79, 5.12, 25.54], [1.94, 3.29, 25.72], [-1.22, 7.82, 43.31], [0.92, 1.32, 43.63], [5.5, 7.79, 43.59], [1.75, 2.49, 42.05], [2.56, 0.46, 41.8], [-1.95, 6.77, 41.77], [-1.44, 7.52, 39.86], [0.59, 0.86, 39.86], [5.1, 7.22, 40.01], [1.52, 2.17, 38.19], [2.42, 0.28, 38.19], [-2.07, 6.62, 38.19], [-1.46, 7.47, 36.41], [0.62, 0.9, 36.41], [5.12, 7.25, 36.41], [1.52, 2.17, 34.62], [2.42, 0.28, 34.62], [-2.07, 6.62, 34.62], [-1.46, 7.47, 32.84], [0.62, 0.9, 32.84], [5.12, 7.25, 32.84], [1.52, 2.17, 31.06], [2.42, 0.28, 31.06], [-2.07, 6.62, 31.06], [-1.47, 7.46, 29.23], [0.54, 0.92, 29.27], [5.23, 7.14, 29.25], [1.48, 2.17, 27.51], [2.47, 0.38, 27.83], [-1.97, 6.57, 27.35], [-1.58, 7.29, 25.45], [0.8, 0.81, 25.82], [5.15, 7.38, 25.71], [7.75, 1.47, 43.31], [6.9, 3.44, 43.63], [5.5, 1.45, 43.59], [-1.25, 4.6, 42.05], [-0.44, 2.58, 41.8], [7.02, 0.43, 41.77], [7.54, 1.17, 39.86], [6.57, 2.98, 39.86], [5.1, 0.88, 40.01], [-1.48, 4.28, 38.19], [-0.57, 2.4, 38.19], [6.9, 0.27, 38.19], [7.51, 1.13, 36.41], [6.61, 3.01, 36.41], [5.12, 0.91, 36.41], [-1.48, 4.28, 34.62], [-0.57, 2.4, 34.62], [6.9, 0.27, 34.62], [7.51, 1.13, 32.84], [6.61, 3.01, 32.84], [5.12, 0.91, 32.84], [-1.48, 4.28, 31.06], [-0.57, 2.4, 31.06], [6.9, 0.27, 31.06], [7.48, 1.15, 29.29], [6.62, 3.01, 29.28], [5.11, 0.94, 29.28], [-1.4, 4.34, 27.4], [-0.63, 2.41, 27.33], [7.0, 0.19, 27.56], [7.51, 1.03, 25.71], [6.52, 3.17, 25.53], [5.22, 1.0, 25.93]], "relaxed_positions_A": [[1.67, 5.01, 6.8], [5.29, 7.8, 6.77], [5.02, 0.74, 6.8], [3.84, 5.03, 6.83], [4.26, 2.84, 7.01], [-1.7, 7.14, 7.05], [6.35, 3.21, 7.19], [1.95, 2.96, 7.11], [-0.47, 5.39, 6.98], [7.17, 1.15, 7.22], [-0.75, 8.38, 8.48], [4.29, 6.43, 8.43], [1.96, 6.21, 8.58], [-0.49, 2.21, 8.75], [-1.48, 4.2, 8.72], [1.47, 8.44, 8.78], [6.47, 6.22, 8.85], [3.96, 2.17, 9.08], [1.65, 2.0, 9.08], [6.67, 0.06, 9.11], [-1.32, 7.25, 10.49], [6.46, 3.18, 10.55], [4.01, 5.51, 10.52], [-0.47, 5.14, 10.62], [1.7, 5.58, 10.73], [7.64, 1.32, 10.71], [2.01, 3.4, 10.81], [0.83, 7.7, 10.87], [0.83, 0.79, 10.89], [4.3, 3.31, 10.95], [3.83, 8.46, 12.3], [7.28, 4.37, 12.38], [-2.28, 6.58, 12.39], [3.7, 1.79, 12.54], [4.49, 6.35, 12.62], [1.5, 2.12, 12.62], [-0.71, 2.44, 12.71], [2.28, 6.11, 12.86], [1.69, 8.32, 12.86], [5.14, 4.24, 12.94], [7.68, 0.92, 14.21], [2.15, 3.45, 14.29], [-0.84, 5.01, 14.3], [0.98, 0.83, 14.37], [-1.69, 7.12, 14.45], [4.29, 2.89, 14.45], [0.46, 7.55, 14.53], [5.0, 7.22, 14.61], [5.53, 1.06, 14.62], [1.3, 5.43, 14.7], [5.27, 4.14, 15.96], [1.3, 2.26, 16.04], [7.99, 2.07, 16.05], [2.53, 6.49, 16.2], [4.49, 0.0, 16.29], [-1.5, 4.23, 16.29], [3.45, 1.97, 16.37], [-2.01, 6.39, 16.52], [4.68, 6.21, 16.53], [0.71, 4.32, 16.61], [4.68, 3.03, 17.88], [0.46, 7.4, 17.95], [0.98, 1.24, 17.96], [5.53, 0.91, 18.04], [7.68, 1.34, 18.12], [1.69, 5.57, 18.12], [5.0, 7.63, 18.2], [6.82, 3.45, 18.27], [3.83, 5.01, 18.28], [-1.69, 7.54, 18.36], [0.86, 4.24, 19.64], [4.28, 0.14, 19.72], [3.69, 2.35, 19.7], [6.7, 6.02, 19.87], [1.49, 2.13, 19.93], [4.49, 6.34, 19.98], [2.29, 6.67, 20.05], [8.26, 1.88, 20.17], [-1.28, 4.09, 20.17], [2.14, 0.01, 20.29], [1.71, 5.18, 21.58], [5.16, 7.65, 21.65], [5.05, 0.77, 21.68], [3.96, 5.08, 21.75], [4.27, 2.91, 21.75], [-1.68, 7.1, 21.77], [6.43, 3.3, 21.82], [1.96, 3.01, 21.91], [-0.44, 5.27, 21.93], [7.22, 1.16, 21.96], [-0.79, 8.32, 23.41], [4.31, 6.5, 23.53], [1.99, 6.25, 23.56], [-0.55, 2.12, 23.56], [-1.45, 4.15, 23.56], [4.47, 0.05, 23.81], [6.51, 6.12, 23.65], [3.89, 2.27, 23.79], [1.6, 1.95, 23.79], [6.66, 0.11, 23.79], [1.77, 5.71, 43.05], [0.92, 7.67, 43.37], [-0.48, 5.68, 43.33], [4.74, 0.38, 41.79], [2.56, 6.81, 41.54], [1.04, 4.66, 41.52], [1.56, 5.41, 39.61], [0.59, 7.21, 39.6], [-0.88, 5.11, 39.76], [4.51, 0.06, 37.93], [2.43, 6.63, 37.93], [0.92, 4.5, 37.93], [1.53, 5.36, 36.15], [0.62, 7.25, 36.15], [-0.86, 5.14, 36.15], [4.51, 0.06, 34.37], [2.43, 6.63, 34.37], [0.92, 4.5, 34.37], [1.53, 5.36, 32.59], [0.62, 7.25, 32.58], [-0.86, 5.14, 32.58], [4.51, 0.06, 30.8], [2.43, 6.63, 30.8], [0.92, 4.5, 30.8], [1.56, 5.33, 29.07], [0.68, 7.2, 29.03], [-0.95, 5.18, 29.01], [4.45, 0.02, 27.28], [2.48, 6.57, 27.1], [0.85, 4.54, 27.33], [1.6, 5.44, 25.56], [0.55, 7.4, 25.59], [-0.55, 5.12, 25.29], [4.77, 3.59, 43.05], [3.91, 5.55, 43.37], [2.51, 3.56, 43.33], [4.74, 6.72, 41.79], [5.55, 4.7, 41.54], [4.03, 2.55, 41.52], [4.55, 3.29, 39.61], [3.58, 5.1, 39.6], [2.11, 2.99, 39.76], [4.51, 6.4, 37.93], [5.42, 4.51, 37.93], [3.92, 2.39, 37.93], [4.52, 3.24, 36.15], [3.62, 5.13, 36.15], [2.13, 3.02, 36.15], [4.51, 6.4, 34.37], [5.42, 4.51, 34.37], [3.92, 2.39, 34.37], [4.52, 3.24, 32.59], [3.62, 5.13, 32.58], [2.13, 3.02, 32.58], [4.51, 6.4, 30.8], [5.42, 4.51, 30.8], [3.92, 2.39, 30.8], [4.54, 3.27, 29.04], [3.62, 5.15, 29.03], [2.08, 3.05, 29.05], [4.61, 6.43, 27.18], [5.45, 4.49, 27.26], [3.75, 2.5, 27.26], [4.5, 3.19, 25.56], [3.8, 5.13, 25.27], [1.93, 3.29, 25.42], [-1.22, 7.82, 43.05], [0.92, 1.32, 43.37], [5.5, 7.79, 43.33], [1.75, 2.49, 41.79], [2.56, 0.47, 41.54], [-1.95, 6.78, 41.52], [-1.44, 7.52, 39.61], [0.59, 0.87, 39.6], [5.1, 7.22, 39.76], [1.52, 2.17, 37.93], [2.43, 0.28, 37.93], [-2.07, 6.62, 37.93], [-1.46, 7.47, 36.15], [0.62, 0.9, 36.15], [5.12, 7.26, 36.15], [1.52, 2.17, 34.37], [2.43, 0.28, 34.37], [-2.07, 6.62, 34.37], [-1.46, 7.47, 32.59], [0.62, 0.9, 32.58], [5.12, 7.26, 32.58], [1.52, 2.17, 30.8], [2.43, 0.28, 30.8], [-2.07, 6.62, 30.8], [-1.46, 7.47, 28.98], [0.55, 0.94, 29.01], [5.23, 7.16, 29.0], [1.48, 2.18, 27.24], [2.47, 0.38, 27.57], [-1.97, 6.57, 27.1], [-1.57, 7.27, 25.19], [0.81, 0.82, 25.57], [5.17, 7.39, 25.44], [7.76, 1.48, 43.05], [6.9, 3.44, 43.37], [5.5, 1.45, 43.33], [-1.24, 4.61, 41.79], [-0.43, 2.58, 41.54], [7.02, 0.43, 41.52], [7.54, 1.18, 39.61], [6.58, 2.98, 39.6], [5.1, 0.88, 39.76], [-1.47, 4.29, 37.93], [-0.57, 2.4, 37.93], [6.91, 0.27, 37.93], [7.51, 1.13, 36.15], [6.61, 3.02, 36.15], [5.12, 0.91, 36.15], [-1.47, 4.29, 34.37], [-0.57, 2.4, 34.37], [6.91, 0.27, 34.37], [7.51, 1.13, 32.59], [6.61, 3.02, 32.58], [5.12, 0.91, 32.58], [-1.47, 4.29, 30.8], [-0.57, 2.4, 30.8], [6.91, 0.27, 30.8], [7.49, 1.16, 29.04], [6.62, 3.03, 29.02], [5.11, 0.96, 29.02], [-1.4, 4.35, 27.16], [-0.64, 2.41, 27.07], [7.01, 0.18, 27.3], [7.52, 1.04, 25.47], [6.52, 3.18, 25.25], [5.21, 1.02, 25.68]], "largest_force_eV_per_A": 0.048}, "run_times": ["structure search with the learned potential PET-MAD and D3 (232 atoms): 538 s on 16 vCPUs (Intel Xeon).", "r²SCAN+rVV10 potentials and edges of a bulk crystal in our DFT code, 2 runs (6 to 40 atoms): 4 to 13 s each on 16 vCPUs (AMD EPYC).", "HSE06 band edges of a bulk crystal in our DFT code (40 atoms): 82 s on 60 vCPUs (AMD EPYC).", "HSE06 band edges of a bulk crystal in our DFT code (6 atoms): 6 s on 16 vCPUs (AMD EPYC).", "r²SCAN+rVV10 relaxation of a slab in our DFT code, 5 runs (100 to 232 atoms): 116 to 952 s each on 16 vCPUs (Intel Xeon).", "r²SCAN+rVV10 single point of a slab in our DFT code, 2 runs (232 atoms): 288 to 378 s each on 60 vCPUs (Intel Xeon).", "r²SCAN+rVV10 single point of a slab in our DFT code, 3 runs (100 to 132 atoms): 163 to 243 s each on 16 vCPUs (Intel Xeon)."]}